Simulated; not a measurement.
{"formula": "Ba6Pd5O15", "space_group": "C2", "property": "orbital make-up of the electronic states", "method": {"name": "r²SCAN, with Löwdin's projections of the states", "program": "our DFT code", "known_error": "In our tests on 61 crystals, our DFT code and VASP agreed within 0.05 eV on a centre and 1 point on a share nine times in ten, but another choice of orbitals often changes a share by 10 to 60% of itself, and typically moves a centre by 0.1 eV, or by 0.3 for an early metal's d and 0.7 for a metal's p."}, "notes": ["Our DFT code projects the states on free atoms' orbitals, made orthogonal by Löwdin's method, and our own script averages over energy, so counts and shares are approximate.", "A shell's centre is the mean energy of the middle 80% of its filled states, over all its element's atoms, and its marks are the means around their 10% and 90% points. Its count includes its share of the bonds, so a formally empty shell has one too.", "What a shell has below the lowest energy that is counted, as in the 2s bands of N, O and F, is left out, so its count can be short.", "Energies are from the valence-band top, and states are counted down to −12 eV, or −17 for Ba 5p. A shell may have gaps between its marks, so its centre is a mean and needn't be a level. Weight in a distant band can pull a mark far out, and the centre too.", "The shares of the highest filled and the lowest empty state are means over any states that are degenerate with them. Those within 0.3 eV can differ, since a flatter band nearby can outweigh that state.", "The rest of the states lies in shells that aren't named, such as most elements' outer s, or in no orbital, as between the atoms. Most metals' empty p shells aren't projected on, so their neighbours' counts and shares take in part of that weight.", "The empty d shell of Ba is projected on for the shares, and not for the counts.", "The d shell of Ba is wide enough to take in part of the neighbours' states, so its weight in the filled states can be too high.", "These states are calculated without spin–orbit coupling, which would split Ba 5p.", "The remaining notes are on the crystal's structure and ground state.", "In our tests on compounds of Rh, Ir, Pd, Pt or Au with oxygen or a halogen, the gap in r²SCAN was typically 30 to 50% narrower than HSE06's, which may itself be too wide."], "caution": "The crystal's structure or ground state is in some doubt; see the notes after the results.", "structure": {"cell": {"a": 10.86, "b": 10.07, "c": 7.379, "beta": 96.14}, "sites": [["Ba", "2a", 0, 0, 0], ["Ba", "2b", 0, 0.1735, 0.5], ["Ba", "4c", 0.1676, 0.6678, 0.8385], ["Ba", "4c", 0.1832, 0.5173, 0.3466], ["Pd", "2a", 0, 0.3973, 0], ["Pd", "4c", 0.0958, 0.8396, 0.4033], ["Pd", "4c", 0.2083, 0.3294, 0.7906], ["O", "2b", 0, 0.6873, 0.5], ["O", "4c", 0.0387, 0.4044, 0.7351], ["O", "4c", 0.0759, 0.9127, 0.6521], ["O", "4c", 0.1124, 0.7603, 0.1582], ["O", "4c", 0.143, 0.1575, 0.8528], ["O", "4c", 0.1885, 0.3982, 0.0373], ["O", "4c", 0.1878, 0.9936, 0.3039], ["O", "4c", 0.2332, 0.2674, 0.5305]], "relaxed_in": "r²SCAN", "starting_structure": "a guess, made by putting other elements into another crystal's structure, and relaxing or resizing it with learned potentials"}, "values": {"filled_shells": {"Ba 5p": {"electrons_per_atom": 5.9, "centre_eV": -11.54, "lower_mark_eV": -11.9, "upper_mark_eV": -10.3}, "Pd 4d": {"electrons_per_atom": 8.0, "centre_eV": -3.79, "lower_mark_eV": -6.2, "upper_mark_eV": -0.7}, "O 2p": {"electrons_per_atom": 5.1, "centre_eV": -2.96, "lower_mark_eV": -5.8, "upper_mark_eV": -0.9}}, "shares_within_0.3_eV_of_the_valence_band_top_percent": {"O 2p": 48, "Pd 4d": 46, "Ba 5d": 3, "the rest": 3}, "shares_within_0.3_eV_of_the_conduction_band_bottom_percent": {"O 2p": 47, "Pd 4d": 41, "Ba 5d": 5, "the rest": 7}, "shares_of_the_highest_filled_state_percent": {"O 2p": 49, "Pd 4d": 46, "Ba 5d": 3, "the rest": 3}, "shares_of_the_lowest_empty_state_percent": {"O 2p": 45, "Pd 4d": 41, "Ba 5d": 7, "the rest": 6}}, "ground_state": {"method": "r²SCAN", "program": "our DFT code", "energy_above_hull_meV_per_atom": 2, "magnetic_order": "none"}, "notes_on_the_results": {"notes": ["The highest energy at which Ba 5p holds most of the states is −11.06 eV, and the next band begins 3.90 eV above that.", "The remaining notes are on the crystal's structure and ground state.", "Learned potentials relaxed some other structures of this formula and put them higher, and DFT didn't calculate them, so one may still be lower."]}, "run_times": {"this_property": ["Our DFT code, r²SCAN single point with density of states, 2 runs (26 atoms, 4×4×4 k-mesh, 8×8×8 k-mesh for the density of states): 2.4 to 2.5 min each on 16 vCPUs (AMD EPYC).", "Of these, the runs added for the analysis of the shells (methods run: r²SCAN) used 40 vCPU-minutes.", "Of these, the runs added for the analysis of the band edges (methods run: r²SCAN) used 38 vCPU-minutes.", "A calculation may also rest on runs that weren't added for it."]}}